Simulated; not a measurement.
{"series": "Adsorption of the monoaminosilanes on a free sheet of graphene", "what_changes": "the amino group", "about": "These values are gathered from the members' own records, and the series may have further members that aren't given here. A pair of members is compared in the methods that have both. The methods disagree on it if two put it in opposite orders, each by more than any stated margin, and it's otherwise too close to tell if one is within that margin. Signs are counted likewise. A percentage is null where the mean size is within the margin. Agreement between methods doesn't show that they're right.", "quantities": [{"quantity": "adsorption energy, in eV", "methods_and_checks": ["Plane-wave PAW DFT, with one adsorbate in a periodic slab's cell. A learned potential proposed the poses, r²SCAN+rVV10 relaxed the best, and the other functionals took its lowest structure, which they relaxed again on metals and left as it was elsewhere, so another form may be lower in them. Each value is for the lowest structure found in which the adsorbate stays whole, counted from the clean slab and the free adsorbate, and is negative for binding. A member that reacted in every start, or in effect in its lowest structure, is missing. Reactions weren't searched for and no barrier was calculated, so a member with no remark on a lower product may be only metastable too. Members can also differ in their cell, as each one's coverage shows, and unlike surfaces in their slab's thickness and in how fully they're ended."], "members": [{"member": "SiH3(NMe2)", "note": "0.8 per nm²; no bond to the surface; its class is unchecked against measurements", "r²SCAN+rVV10": -0.46, "rev-vdW-DF2": -0.45, "RPBE-D3": -0.42}, {"member": "SiH3(NiPr2)", "note": "0.8 per nm²; no bond to the surface; its class is unchecked against measurements", "r²SCAN+rVV10": -0.54, "rev-vdW-DF2": -0.52, "RPBE-D3": -0.54}, {"member": "SiH3(NSi2H6)", "note": "0.8 per nm²; no bond to the surface; its class is unchecked against measurements", "r²SCAN+rVV10": -0.5, "rev-vdW-DF2": -0.52, "RPBE-D3": -0.49}], "agreement": {"margin": 0.05, "all methods": {"on_each_member's_sign": {"agree": 3, "disagree": 0}, "on_each_pair's_order": {"agree": 1, "disagree": 0, "too_close_to_tell": 2}}, "rev-vdW-DF2 against r²SCAN+rVV10": {"on_each_member's_sign": {"agree": 3, "disagree": 0}, "on_each_pair's_order": {"agree": 1, "disagree": 0, "too_close_to_tell": 2}, "mean_difference": 0.00333, "mean_absolute_difference_as_percent_of_the_mean_size": 3.3, "mean_absolute_difference_in_changes_between_members_as_percent_of_their_mean_size": 50.0}, "RPBE-D3 against r²SCAN+rVV10": {"on_each_member's_sign": {"agree": 3, "disagree": 0}, "on_each_pair's_order": {"agree": 1, "disagree": 0, "too_close_to_tell": 2}, "mean_difference": 0.0167, "mean_absolute_difference_as_percent_of_the_mean_size": 3.3, "mean_absolute_difference_in_changes_between_members_as_percent_of_their_mean_size": 50.0}}}]}